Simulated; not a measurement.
{"film": "amorphous In–Ga–Zn oxide (In:Ga:Zn = 2:3:1)", "defect": "one added O", "series": "Added O atoms in amorphous In–Ga–Zn oxide (In:Ga:Zn = 2:3:1), from site to site", "method": "Plane-wave PAW DFT in our DFT code, at the one k-point (¼, ¼, ¼) and at the film's own fixed lattice. r²SCAN found the structures, with the middle of a smooth cutoff at 330 eV in the searches and then at 540 eV. HSE06, DD-PBE0 and HISS are single points at those structures, at 510 eV. DD-PBE0 has 1/ε∞ = 0.282 of exact exchange, by the film's calculated ε∞, and HISS is a double range-separated hybrid. An even number of electrons was relaxed without spin, and then tested for a lower magnetic state in r²SCAN, but in the hybrids only at a peroxide's saddles with a narrow gap. \"HSE06, relaxed\" is no single point, but has each structure converged again in HSE06. At each charge DFT relaxed starting structures about the site. Where a first round of those gave a form of the wanted sort, with an even number of electrons, a learned potential proposed more. The lowest form of that sort was taken, which needn't be the lowest in the cell. Where hops were searched, it then settled, step by step, into any lower minimum that it reaches with its charge kept, either over less than 0.2 eV or, if that minimum is no hop away, by a way no higher than its lowest hop. The film wasn't annealed about it. At −2 the added O is an oxide ion like the rest, and is taken to be the one that is left over when all O are matched to the perfect film's sites by the least movement. At 0 two O are bonded, as a peroxide. The first starts lay within about 3.5 Å of the chosen O, and were followed wherever they relaxed to. The charge −1, which has one hole within 4.2 Å of the added O, was searched from their forms. A single hole counts as trapped if two atoms have at least 0.45 of its spin in r²SCAN, by Hirshfeld's moments. r²SCAN tends to spread a hole, and to distort the film too little about it. It may find none where a hybrid would, and the hybrids' single points may bind one too weakly. That, or a missed form, would make the correlation energy U too low. So a hole was also relaxed in HSE06 directly, with the metals pushed back from one O near the defect, and the spin set there. It began from r²SCAN's lowest minimum, or from the form with no hole, and r²SCAN's starts may include its result. In \"HSE06, relaxed\", levels and comparisons between sites take the lower of the two forms, unless that hole went over 4.2 Å away. Where it's over 0.1 eV the lower, those comparisons leave out the other methods' values that involve this charge, as a film's means always do. They leave out those values in every method where HSE06's hole didn't stay at the defect, and r²SCAN's lies over 0.2 eV above one that spread or went elsewhere. A hop moves the defect by over 1.5 Å, or changes which anions are bonded to each other. It keeps its charge all the way, and in r²SCAN has a barrier back of at least 0.15 eV. Ways on which the charge leaves for a band weren't aimed at, and don't count. An oxide ion often moves by pushing on the next, so any O within 3 Å of it may make that move. But where the spare's own place moves no more than 1.5 Å, it's called a rearrangement, and isn't ranked among the ion's hops. A peroxide's paths were searched without spin, so a lower one on which its two holes part would be missed. A hop's barrier is r²SCAN's highest saddle over the start, with no zero-point energy or correction for images. Where it has several, those within 0.1 eV of that one were tested too, and some lower ones, as where its prefactor is large. So was every saddle at which a peroxide's bond is over 1.6 Å long, or shared with a third O, as the hybrids raise those. Its rate adds the waiting time over any of them that lengthens the wait by a quarter or more in some method. An untested one may still be the slowest. A rate is along that one way, and counts no time in any minimum but the start. A hop's end may fall further. A single hop may be undone, so these aren't the activation energies of diffusion. Climbing-image nudged elastic bands (NEBs) ran towards the likeliest neighbouring minima. A saddle was sought at each hump, and any that converged was relaxed down both sides, until saddles, or NEBs with no hump, joined the two ends, or a few rounds had run. The lowest hops found are given, with each sort of end in turn. Rates are from harmonic transition-state theory with quantum modes and no thermal expansion, times Skodje and Truhlar's tunnelling factor for a parabolic barrier. A prefactor is one saddle's rate divided by exp(−barrier/kT), so it includes the zero-point energy, which the barrier leaves out. Every method's rate has r²SCAN's prefactor, in which any other mode within 15 cm⁻¹ of zero counts as 15. The modes are the whole cell's, at the lower cutoff. Structures and charges are r²SCAN's. A way that was still unjoined after a few rounds of NEBs was dropped, unless those put it under every joined hop, in which case more were run. In, Ga and Zn count as bonded to O, F or N within 2.65, 2.35 and 2.5 Å, and to Cl within 0.35 more. Two anions are bonded within 2.1 Å, or 2.3 with Cl. A metal's count of O leaves out an added O₂. Its bond to O is broken or made if it passes that length by 0.15 Å on both sides.", "film's_making": "The film is modelled by 8 cubic, periodic and stoichiometric cells of 174 atoms, with no surface and no hydrogen of their own. A learned potential cooled each from a melt, at 10 K/ps from 1,900 to 700 K, at no pressure. r²SCAN relaxed the cells to zero pressure, though a cube keeps a shear stress of about 1 GPa, and aged them: it put a vacancy (neutral, and +2) or a proton at each O, or a hydride beside each metal atom, relaxed, undid that and relaxed again, and kept any form that was over 0.04 eV lower with no O–O or metal–metal bond. A wider search can still find lower ones. A sputtered or ALD film isn't made so, and its structure may differ.", "known_errors": "At 14 sites of seven such defects in two compositions, r²SCAN's search was repeated with about twice the starts and paths. Two, of F and Cl in an O's place, found lower starts and hadn't ended. Of the others' 14 lowest barriers, eight stayed within 0.05 eV, and six fell, by 3 to 23%, so a lower hop is often missed. Converged again in cells four times as large, in r²SCAN at the lower cutoff, 13 barriers moved by 0.06 eV (root mean square; 4% of their mean), and one of them by about 20%. Another, which moves 26 atoms, didn't converge there. At the same structures, 94 r²SCAN barriers, none of them O₂'s, differed in VASP by 0.05 eV (root mean square; 4% of their mean), and the oxide ion's by 9%. Against the RPA at the same structures, 131 barriers of F, Cl, N₂ and the oxide ion differed by 8% in r²SCAN, 4% in HSE06, 5% in DD-PBE0 and 14% in HISS (root mean squares, over their mean of 1.3 eV). But 31 of a peroxide were on average 5% under the RPA's in r²SCAN, and 28% over it in HSE06, 33% in DD-PBE0 and 55% in HISS. These defects' prefactors weren't tested, and nor was the harmonic approximation.", "lab_check": "We know of no measured barrier or rate that is surely this defect's, so these values are unchecked.", "cell": {"atoms": "In24 Ga36 Zn12 O102", "side_Å": 13.04, "film's_density_g/cm³": 5.81}, "site": "cell 4, site 168, an O that was chosen at random, apart from its cell's others", "charges": [{"charge": "−2", "start": {"it_is": "an oxide ion", "its_anions": [{"atom": "O", "its_metals_(and_how_many_O_each_has)": "Ga at 1.96 Å (5 O), In at 2.14 Å (6 O), In at 2.14 Å (5 O)", "Bader_charge_e": -1.31}]}, "other_charges'_lowest_forms,_with_electrons_at_the_conduction_edge": {"0": {"away_Å": 1.1, "over_this_start,_with_that_move_but_no_barrier_eV": {"r²SCAN": 2.02, "HSE06": 2.39, "DD-PBE0": 3.27, "HISS": 3.28, "HSE06, relaxed": 2.47}}, "−1": {"away_Å": 0.7, "over_this_start,_with_that_move_but_no_barrier_eV": {"r²SCAN": 1.24, "HSE06": 1.51, "DD-PBE0": 1.9, "HISS": 1.77, "HSE06, relaxed": 1.55}}}, "search": "22 relaxations at neighbouring places, 19 NEBs and 14 saddles, some of which may be the same", "hops": [{"hop": "the spare oxide ion moves on", "the_spare's_place_moves,_whichever_O_takes_it,_by_Å": 4.52, "saddles_on_the_way": 4, "film's_change": {"furthest_move": "O by 2.56 Å", "move_over_0.5_Å": "8 O, 1 Ga and 1 In", "bonds_broken": "3 In–O and 4 Ga–O", "bonds_made": "4 In–O and 3 Ga–O"}, "saddle": {"its_unstable_mode_moves_most": "O", "moving_O's_metals": "Ga at 1.77 Å (4 O), In at 2.03 Å (5 O)", "atoms_within_3.5_Å_of_the_moving_O_xyz": "O 0.00 0.00 0.00; Ga -1.04 -0.07 -1.43; In -0.25 -0.04 2.01; O -0.26 2.02 1.65; Ga 1.07 2.55 0.48; O -0.69 -1.75 -2.11; O 2.71 0.33 -0.88; O 1.61 -0.85 2.49; O -0.69 1.20 -2.76; O -2.87 0.21 -1.23; Zn 0.29 -3.03 -1.00; O 1.94 -2.61 -0.11; O -1.57 -1.57 2.62", "imaginary_wavenumber_cm⁻¹": 96}, "end": {"it_is": "an oxide ion", "its_anions": [{"atom": "O", "its_metals_(and_how_many_O_each_has)": "Ga at 2.02 Å (5 O), In at 2.10 Å (5 O), Ga at 2.12 Å (5 O), In at 2.13 Å (7 O)", "Bader_charge_e": -1.32}]}, "end_over_the_start_eV": {"r²SCAN": 0.75, "HSE06": 0.65, "DD-PBE0": 0.62, "HISS": 0.48, "HSE06, relaxed": 0.65}, "barrier_eV": {"r²SCAN": 1.43, "HSE06": 1.34, "DD-PBE0": 1.31, "HISS": 1.17, "HSE06, relaxed": 1.34}, "barrier's_range_across_methods": {"eV": 0.26, "percent_of_their_mean": 20}, "zero-point_change_eV": 0.05, "rates": {"100 °C": {"prefactor_THz": 1.1, "log10_of_the_rate_per_second": {"r²SCAN": -7.3, "HSE06": -6.1, "DD-PBE0": -5.7, "HISS": -3.8, "HSE06, relaxed": -6.1}, "range_in_decades": 3.5}, "250 °C": {"prefactor_THz": 1.6, "log10_of_the_rate_per_second": {"r²SCAN": -1.6, "HSE06": -0.7, "DD-PBE0": -0.5, "HISS": 0.9, "HSE06, relaxed": -0.7}, "range_in_decades": 2.5}, "400 °C": {"prefactor_THz": 1.8, "log10_of_the_rate_per_second": {"r²SCAN": 1.5, "HSE06": 2.2, "DD-PBE0": 2.4, "HISS": 3.5, "HSE06, relaxed": 2.2}, "range_in_decades": 1.9}}}, {"hop": "the spare oxide ion moves on", "the_spare's_place_moves,_whichever_O_takes_it,_by_Å": 4.7, "saddles_on_the_way": 1, "film's_change": {"furthest_move": "O by 2.34 Å", "move_over_0.5_Å": "5 O", "bonds_broken": "3 In–O and 2 Ga–O", "bonds_made": "1 In–O, 3 Ga–O and 1 Zn–O"}, "saddle": {"its_unstable_mode_moves_most": "O", "moving_O's_metals": "Ga at 1.79 Å (4 O), Zn at 1.92 Å (5 O), Ga at 2.26 Å (6 O)", "atoms_within_3.5_Å_of_the_moving_O_xyz": "O 0.00 0.00 0.00; Ga 0.03 -1.79 0.06; Zn 0.63 1.69 0.67; Ga -1.89 0.04 1.24; O -0.96 -1.66 1.72; O -0.82 1.39 2.03; O 0.48 0.26 -2.70; O -0.89 -2.20 -1.43; Ga 2.10 0.25 -1.85; O 2.68 0.87 -0.16; O -2.73 1.20 0.01; O 0.75 3.17 -0.58; O 1.20 -3.21 0.35; In 2.93 0.33 1.85", "imaginary_wavenumber_cm⁻¹": 132}, "end": {"it_is": "an oxide ion", "its_anions": [{"atom": "O", "its_metals_(and_how_many_O_each_has)": "Ga at 1.96 Å (5 O), Ga at 1.98 Å (6 O), Zn at 2.16 Å (5 O), In at 2.21 Å (6 O)", "Bader_charge_e": -1.31}]}, "end_over_the_start_eV": {"r²SCAN": 0.64, "HSE06": 0.55, "DD-PBE0": 0.54, "HISS": 0.52, "HSE06, relaxed": 0.55}, "barrier_eV": {"r²SCAN": 1.47, "HSE06": 1.42, "DD-PBE0": 1.42, "HISS": 1.42, "HSE06, relaxed": 1.42}, "barrier's_range_across_methods": {"eV": 0.05, "percent_of_their_mean": 4}, "zero-point_change_eV": -0.01, "rates": {"100 °C": {"prefactor_THz": 91.0, "log10_of_the_rate_per_second": {"r²SCAN": -5.9, "HSE06": -5.2, "DD-PBE0": -5.2, "HISS": -5.2, "HSE06, relaxed": -5.2}, "range_in_decades": 0.7}, "250 °C": {"prefactor_THz": 100.0, "log10_of_the_rate_per_second": {"r²SCAN": -0.1, "HSE06": 0.3, "DD-PBE0": 0.4, "HISS": 0.3, "HSE06, relaxed": 0.4}, "range_in_decades": 0.5}, "400 °C": {"prefactor_THz": 110.0, "log10_of_the_rate_per_second": {"r²SCAN": 3.1, "HSE06": 3.4, "DD-PBE0": 3.4, "HISS": 3.4, "HSE06, relaxed": 3.4}, "range_in_decades": 0.4}}}], "barriers_of_the_other_hops_that_were_found,_in_r²SCAN_at_the_lower_cutoff_eV": [1.59, 1.76], "notes": ["In r²SCAN, another charge's lowest form lies under the top of every hop that was found, so it may sooner change its charge. Doing so in place may take more."]}, {"charge": "0", "start": {"it_is": "a peroxide ion", "bonds": ["O–O at 1.500 Å"], "its_anions": [{"atom": "O", "its_metals_(and_how_many_O_each_has)": "Ga at 1.97 Å (4 O), In at 2.33 Å (5 O), In at 2.57 Å (6 O)", "Bader_charge_e": -0.75}, {"atom": "O", "its_metals_(and_how_many_O_each_has)": "In at 2.28 Å (6 O), In at 2.43 Å (6 O)", "Bader_charge_e": -0.68}]}, "other_charges'_lowest_forms,_with_electrons_at_the_conduction_edge": {"−1": {"away_Å": 0.7, "over_this_start,_with_that_move_but_no_barrier_eV": {"r²SCAN": -0.78, "HSE06": -0.88, "DD-PBE0": -1.37, "HISS": -1.52, "HSE06, relaxed": -0.92}}, "−2": {"away_Å": 1.1, "over_this_start,_with_that_move_but_no_barrier_eV": {"r²SCAN": -2.02, "HSE06": -2.39, "DD-PBE0": -3.27, "HISS": -3.28, "HSE06, relaxed": -2.47}}}, "search": "36 relaxations at neighbouring places, 28 NEBs and 33 saddles, some of which may be the same", "hops": [{"hop": "the O–O bond passes to another pair of O", "saddles_on_the_way": 4, "film's_change": {"furthest_move": "O by 2.65 Å", "move_over_0.5_Å": "5 O and 2 In", "bonds_broken": "4 In–O and 2 Ga–O", "bonds_made": "3 In–O and 3 Ga–O"}, "saddle": {"its_unstable_mode_moves_most": "O", "bonds": ["O–O at 2.000 Å", "O–O at 1.870 Å"], "its_anions": [{"atom": "O", "its_metals_(and_how_many_O_each_has)": "Ga at 1.88 Å (4 O), In at 2.12 Å (5 O), In at 2.25 Å (7 O)", "Bader_charge_e": -1.08}, {"atom": "O", "its_metals_(and_how_many_O_each_has)": "Ga at 1.92 Å (4 O), Ga at 1.94 Å (5 O), In at 2.20 Å (6 O)", "Bader_charge_e": -1.03}, {"atom": "O", "its_metals_(and_how_many_O_each_has)": "In at 2.22 Å (6 O), In at 2.26 Å (5 O), In at 2.61 Å (7 O)", "Bader_charge_e": -0.68}], "moving_O's_metals": "In at 2.22 Å (6 O), In at 2.26 Å (5 O), In at 2.61 Å (7 O)", "atoms_within_3.5_Å_of_the_moving_O_xyz": "O 0.00 0.00 0.00; O 0.51 1.70 -0.57; O -0.69 -1.76 0.66; In 1.85 0.09 -1.21; In -2.20 -0.48 -0.10; In -0.37 -0.54 2.53; O -2.05 0.52 1.68; Ga -0.74 1.72 -2.05; Ga 0.48 -2.75 -0.42; Ga 0.84 2.48 1.15; O 2.08 -1.88 -0.69; O 0.52 0.12 -2.85; O 0.72 1.31 2.51; O -2.19 0.56 -1.94; O 3.14 0.54 0.39; O 1.67 -1.48 2.49; O -0.27 -2.77 -2.05", "imaginary_wavenumber_cm⁻¹": 269}, "end": {"it_is": "a peroxide ion", "bonds": ["O–O at 1.528 Å"], "its_anions": [{"atom": "O", "its_metals_(and_how_many_O_each_has)": "Ga at 1.99 Å (4 O), Ga at 2.00 Å (5 O), In at 2.36 Å (6 O)", "Bader_charge_e": -0.8}, {"atom": "O", "its_metals_(and_how_many_O_each_has)": "In at 2.16 Å (6 O), In at 2.34 Å (5 O)", "Bader_charge_e": -0.69}]}, "end_over_the_start_eV": {"r²SCAN": 1.05, "HSE06": 1.03, "DD-PBE0": 1.03, "HISS": 1.05, "HSE06, relaxed": 1.01}, "barrier_eV": {"r²SCAN": 1.34, "HSE06": 1.61, "DD-PBE0": 1.65, "HISS": 1.83, "HSE06, relaxed": 1.6}, "barrier's_range_across_methods": {"eV": 0.48, "percent_of_their_mean": 30}, "zero-point_change_eV": -0.02, "rates": {"100 °C": {"prefactor_THz": 5.3, "log10_of_the_rate_per_second": {"r²SCAN": -5.4, "HSE06": -9.0, "DD-PBE0": -9.6, "HISS": -12.0, "HSE06, relaxed": -8.9}, "range_in_decades": 6.5}, "250 °C": {"prefactor_THz": 4.8, "log10_of_the_rate_per_second": {"r²SCAN": -0.3, "HSE06": -2.8, "DD-PBE0": -3.2, "HISS": -4.9, "HSE06, relaxed": -2.7}, "range_in_decades": 4.7}, "400 °C": {"prefactor_THz": 4.6, "log10_of_the_rate_per_second": {"r²SCAN": 2.6, "HSE06": 0.6, "DD-PBE0": 0.3, "HISS": -1.0, "HSE06, relaxed": 0.7}, "range_in_decades": 3.6}}}], "barriers_of_the_other_hops_that_were_found,_in_r²SCAN_at_the_lower_cutoff_eV": [1.38, 1.4, 1.4, 1.49, 1.82], "notes": ["r²SCAN's search found a way at about 1.31 eV on which its charge or spin doesn't stay in place, and which isn't counted.", "While its hops were searched, it settled 0.12 eV under the first search's lowest form, in r²SCAN, and they start from there.", "In r²SCAN, HSE06, DD-PBE0, HISS and relaxed HSE06, another charge's lowest form lies under the top of every hop that was found, so it may sooner change its charge in a film that has free electrons. Doing so in place may take more."]}], "note_on_the_runs": "A run of rough relaxations has up to four, with the time of all and the steps of the longest.", "run_times": ["rough r²SCAN relaxations of a search, in our DFT code, 15 runs (175 atoms): 317 to 1,339 s each on 4 vCPUs (AMD EPYC, AMD EPYC 9755, Intel Xeon).", "rough r²SCAN bands, with their saddles and descents, in our DFT code, 47 runs (175 atoms): 204 to 6,113 s each on 4 vCPUs (AMD EPYC, AMD EPYC 9755, Intel Xeon).", "r²SCAN saddle search and single point, in our DFT code, 3 runs (175 atoms): 199 to 676 s each on 8 vCPUs (AMD EPYC, Intel Xeon).", "single points in HSE06, DD-PBE0, HISS, with the search for lower states, in our DFT code, 6 runs (175 atoms): 39 to 59 s each on one H100.", "HSE06 saddle search and single point, in our DFT code, 3 runs (175 atoms): 38 to 41 s each on one H100.", "r²SCAN relaxation and single point, in our DFT code, 3 runs (175 atoms): 168 to 441 s each on 8 vCPUs (AMD EPYC, Intel Xeon).", "HSE06 relaxation and single point, in our DFT code, 3 runs (175 atoms): 22 to 24 s each on one H100.", "the whole cell's rough r²SCAN force constants, by finite differences, in our DFT code, 5 runs (175 atoms): 178 to 305 s each on one H100."]}